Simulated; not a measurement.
{"material": "F-43m InP(110) on Fm-3m PbSe(110)", "family": "junctions of semiconductors and insulators", "design": {"substrate": "PbSe", "film": "InP", "fit": 1}, "method": "One abrupt interface between two stoichiometric slabs in vacuum, at 0 K, with the film strained to the substrate. Indices are on the axes of each space group's standard setting. Each crystal was relaxed beforehand in r²SCAN+rVV10 in VASP. The learned potential PET-MAD ranked its faces and endings, and with D3 chose the arrangement, and but for magnetic metals and some other magnets set the film's thinning and inner displacements and each slab's far face, which DFT holds as they are. r²SCAN+rVV10 in our DFT code (PAW, 480 eV, dipole correction) relaxed up to 6 Å on each side of the interface, and the same atoms of each slab alone, for up to three pairs of endings. The values are those of the pair with the highest work of separation less the cost of its two cuts, which is the potential's less what the bare slabs gain in DFT. Band edges are those of the unstrained bulk crystals in HSE06, plus any spin–orbit shift, lined up by the atoms' potentials in each slab's middle, and followed to the interface along any field there. The spin–orbit shifts of PbSe are HSE06's own, on that build. They're how far the whole zone's edges move, against the mean potential, when the coupling is turned on. The spin–orbit shifts of InP are from r²SCAN in VASP.", "check_against_measurements": {"summary": "The valence offsets were compared with published measurements on 103 pairs, whatever face was measured, and the conduction offsets on 40, many of them derived from measured gaps. They were 0.91 and 0.93 eV off (root mean square). Half of the valence offsets were within 0.38 eV, but 19 missed by over 1 eV, and the worst by 3.9 eV. Sorted afterwards, those with a face that is said to be made neutral by a partly filled plane, or with a warning of a field, did no better than predicting no change, and those with a gap of over 6 eV were about 1.2 eV off. The work and the dipole are unchecked. About a fifth of the library was added after this comparison: most of its magnets, ordered alloys and semimetals, every crystal of over 24 atoms, and those with Pr, Nd or a noble gas.", "properties": {"valence offset": {"bar": "missed, with a mean error in a change of 0.92 eV, against a bar of 0.35 and 1.76 for predicting no change", "least_change_taken_as_resolved": "0.95 eV"}, "conduction offset": {"bar": "missed, with a mean error in a change of 0.70 eV, against a bar of 0.35 and 1.42 for predicting no change", "least_change_taken_as_resolved": "0.95 eV"}}}, "known_limit": "Our DFT code often warns that a k-mesh, which is shifted off Γ, lacks the crystal's symmetry. For 107 bulk crystals with that warning, the HSE06 gaps were within 0.1 eV of VASP's. Its effect on the slabs is untested.", "warnings": ["Nothing tests how far the two crystals would react in time, or whether this interface could be grown. Other faces, endings or oxygen contents can give very different values."], "caution": "Some of these results are doubtful; see the notes after them.", "substrate": {"formula": "PbSe", "space_group": "Fm-3m", "lattice_lengths_A": [6.145, 6.145, 6.145], "face": "(110)", "cells_in_the_ending": 1, "outer_planes_before_relaxing": "PbSe, PbSe at 2.2 Å", "on_the_relaxed_bare_face": "each element's outermost atom lies at a depth of 0.0 Å for Se and 0.1 Å for Pb", "hse06_gap_eV": 0.15, "r2scan_rvv10_gap_without_spin_orbit_coupling_eV": 0.57, "spin_orbit_coupling_included": true, "bare_ionisation_energy_eV": 4.69, "bare_electron_affinity_eV": 4.54}, "film": {"formula": "InP", "space_group": "F-43m", "lattice_lengths_A": [5.886, 5.886, 5.886], "face": "(110)", "cells_in_the_ending": 1, "outer_planes_before_relaxing": "InP, InP at 2.1 Å", "on_the_relaxed_bare_face": "each element's outermost atom lies at a depth of 0.0 Å for P and 0.6 Å for In", "note": "The lattice lengths are the unstrained crystal's, and the bare levels the strained film's.", "hse06_gap_eV": 1.38, "r2scan_rvv10_gap_without_spin_orbit_coupling_eV": 1.06, "spin_orbit_coupling_included": true, "bare_ionisation_energy_eV": 5.73, "bare_electron_affinity_eV": 4.34}, "fit": "1 cell of InP(110) on 1 of PbSe(110), with [1-10] along [1-10], in 26.7 Å² and 44 atoms; the film is strained by +4.4% and +4.4% in the plane and −2.7% along its normal", "values": {"valence_offset_eV": -0.39, "conduction_offset_eV": 0.83, "work_of_separation_J_per_m2": 0.97, "shortest_distance_across_A": 2.68, "interface_dipole_eV": 0.64, "alignment": "straddling (type I), with the lower conduction edge in PbSe and the higher valence edge in PbSe"}, "standard_errors": {}, "definitions": {"valence_offset_eV": "The film's valence edge less the substrate's.", "conduction_offset_eV": "The film's conduction edge less the substrate's.", "work_of_separation_J_per_m2": "The energy to part the interface into two relaxed slabs, with the film still strained.", "shortest_distance_across_A": "The shortest distance between an atom of the substrate and one of the film.", "interface_dipole_eV": "How far joining raises the film's levels against the substrate's, from where a common vacuum level puts them."}, "search": ["the learned potential PET-MAD, with D3's dispersion, relaxed 32 placings, and has a work of separation of 0.95 J/m² for this one", "PbSe ends, before relaxing and in one cell of its face, in PbSe, PbSe at 2.2 Å", "InP ends, before relaxing and in one cell of its face, in InP, InP at 2.1 Å"], "other_endings": [], "bonding": "shortest distance across 2.68 Å (In–Se, the film's atom first); contacts within 1.17 times their covalent radii and 0.7 Å of both atoms' shortest: In–Se 3.7 per nm² at 2.68 Å", "structure": {"cell_A": [[4.345, 0.0, 0.0], [0.0, 6.145, 0.0], [0.0, 0.0, 57.6]], "symbols": "Pb Se Pb Se Pb Se Pb Se Pb Se Pb Se Pb Se Pb Se Pb Se Pb Se Pb Se In P In P In P In P In P In P In P In P In P In P In P", "substrate_atoms": 22, "positions_from_the_learned_potential_A": [[0.0, 0.2, 6.7], [4.34, 2.99, 6.66], [2.17, 3.08, 8.6], [2.17, 6.14, 8.63], [0.0, 0.03, 11.01], [0.0, 3.04, 11.01], [2.17, 3.07, 13.09], [2.17, 0.0, 13.09], [0.0, 0.0, 15.27], [0.0, 3.07, 15.27], [2.17, 3.07, 17.44], [2.17, 0.0, 17.44], [0.0, 0.0, 19.61], [0.0, 3.07, 19.61], [2.17, 3.07, 21.78], [2.17, 0.0, 21.78], [0.06, 0.01, 23.94], [0.01, 3.07, 23.94], [2.21, 3.09, 26.19], [2.18, 6.13, 26.13], [0.21, 0.04, 28.27], [0.02, 2.94, 28.25], [4.17, 4.24, 50.31], [2.0, 5.44, 50.94], [2.01, 0.78, 48.83], [4.18, 2.23, 48.77], [4.17, 3.84, 46.7], [2.0, 5.33, 46.76], [1.99, 0.75, 44.71], [4.16, 2.23, 44.71], [4.16, 3.82, 42.69], [1.99, 5.3, 42.69], [1.99, 0.75, 40.66], [4.16, 2.23, 40.66], [4.16, 3.82, 38.64], [1.99, 5.3, 38.64], [1.99, 0.75, 36.61], [4.16, 2.23, 36.61], [4.17, 3.84, 34.62], [2.0, 5.31, 34.58], [2.0, 0.75, 32.54], [4.17, 2.2, 32.6], [4.21, 3.93, 30.76], [2.03, 5.39, 30.48]], "relaxed_positions_A": [[0.0, 0.2, 6.7], [4.34, 2.99, 6.66], [2.17, 3.08, 8.6], [2.17, 6.14, 8.63], [0.0, 0.03, 11.01], [0.0, 3.04, 11.01], [2.17, 3.07, 13.09], [2.17, 0.0, 13.09], [0.0, 0.0, 15.27], [0.0, 3.07, 15.27], [2.17, 3.07, 17.44], [2.17, 0.0, 17.44], [0.0, 0.0, 19.61], [0.0, 3.07, 19.61], [2.17, 3.07, 21.78], [2.17, 0.0, 21.78], [0.05, 0.03, 23.92], [-0.0, 3.04, 23.96], [2.21, 3.12, 26.17], [2.18, 6.13, 26.14], [0.15, 0.06, 28.24], [0.0, 2.98, 28.26], [4.19, 4.24, 50.33], [2.02, 5.43, 50.96], [2.02, 0.77, 48.85], [4.19, 2.23, 48.79], [4.18, 3.84, 46.73], [2.01, 5.33, 46.78], [2.0, 0.74, 44.73], [4.18, 2.22, 44.74], [4.18, 3.82, 42.71], [2.01, 5.3, 42.71], [2.0, 0.74, 40.68], [4.18, 2.22, 40.68], [4.18, 3.82, 38.66], [2.01, 5.3, 38.66], [2.0, 0.74, 36.63], [4.18, 2.22, 36.63], [4.18, 3.83, 34.62], [2.01, 5.31, 34.6], [2.01, 0.74, 32.54], [4.19, 2.2, 32.62], [4.21, 3.93, 30.77], [2.04, 5.38, 30.49]], "largest_force_eV_per_A": 0.062}, "notes_on_the_results": {"warnings": ["Spin–orbit coupling may close or invert PbSe's gap, so its edges may be out by a few tenths of an eV.", "The comparison with measurements had no search of the whole zone, and took every spin–orbit shift from r²SCAN, so it doesn't test how the edges of PbSe are found here."]}, "run_times": ["structure search with the learned potential PET-MAD and D3 (44 atoms): 92 s on 16 vCPUs (AMD EPYC).", "r²SCAN+rVV10 potentials and edges of a bulk crystal in our DFT code, 2 runs (2 atoms): 4 to 13 s each on 16 vCPUs (AMD EPYC, Intel Xeon).", "HSE06 band edges of a bulk crystal in our DFT code, 2 runs (2 atoms): 6 to 19 s each on 16 vCPUs (AMD EPYC, Intel Xeon).", "r²SCAN+rVV10 relaxation of a slab in our DFT code, 3 runs (22 to 44 atoms): 33 to 181 s each on 16 vCPUs (Intel Xeon).", "r²SCAN+rVV10 single point of a slab in our DFT code, 3 runs (22 to 44 atoms): 12 to 51 s each on 16 vCPUs (AMD EPYC, Intel Xeon).", "HSE06 band edges of PbSe, at listed points and over the zone, in our DFT code (2 atoms): 9 s on 16 vCPUs (Intel Xeon).", "HSE06 band edges of PbSe over the zone, without and with spin–orbit coupling, each started from r²SCAN, in our DFT code (2 atoms): 41 s on 16 vCPUs (Intel Xeon).", "HSE06 band edges of InP, at listed points and over the zone, in our DFT code (2 atoms): 7 s on 16 vCPUs (AMD EPYC)."]}